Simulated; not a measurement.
{"material": "P-3m1 PtS₂(0001) on P6₃/mmc GaS(0001)", "family": "junctions of semiconductors and insulators", "design": {"substrate": "GaS", "film": "PtS2", "fit": 1}, "method": "One abrupt interface between two stoichiometric slabs in vacuum, at 0 K, with the film strained to the substrate. Indices are on the axes of each space group's standard setting. Each crystal was relaxed beforehand in r²SCAN+rVV10 in VASP. The learned potential PET-MAD ranked its faces and endings, and with D3 chose the arrangement, and but for magnetic metals and some other magnets set the film's thinning and inner displacements and each slab's far face, which DFT holds as they are. r²SCAN+rVV10 in our DFT code (PAW, 480 eV, dipole correction) relaxed up to 6 Å on each side of the interface, and the same atoms of each slab alone, for up to three pairs of endings. The values are those of the pair with the highest work of separation less the cost of its two cuts, which is the potential's less what the bare slabs gain in DFT. Band edges are those of the unstrained bulk crystals in HSE06, plus any spin–orbit shift from r²SCAN in VASP, lined up by the atoms' potentials in each slab's middle, and followed to the interface along any field there.", "check_against_measurements": {"summary": "The valence offsets were compared with published measurements on 103 pairs, whatever face was measured, and the conduction offsets on 40, many of them derived from measured gaps. They were 0.91 and 0.93 eV off (root mean square). Half of the valence offsets were within 0.38 eV, but 19 missed by over 1 eV, and the worst by 3.9 eV. Sorted afterwards, those with a face that is said to be made neutral by a partly filled plane, or with a warning of a field, did no better than predicting no change, and those with a gap of over 6 eV were about 1.2 eV off. The work and the dipole are unchecked. About a fifth of the library was added after this comparison: most of its magnets, ordered alloys and semimetals, every crystal of over 24 atoms, and those with Pr, Nd or a noble gas.", "properties": {"valence offset": {"bar": "missed, with a mean error in a change of 0.92 eV, against a bar of 0.35 and 1.76 for predicting no change", "least_change_taken_as_resolved": "0.95 eV"}, "conduction offset": {"bar": "missed, with a mean error in a change of 0.70 eV, against a bar of 0.35 and 1.42 for predicting no change", "least_change_taken_as_resolved": "0.95 eV"}}}, "warnings": ["Nothing tests how far the two crystals would react in time, or whether this interface could be grown. Other faces, endings or oxygen contents can give very different values."], "substrate": {"formula": "GaS", "space_group": "P6_3/mmc", "lattice_lengths_A": [3.578, 3.578, 15.471], "face": "(0001)", "cells_in_the_ending": 1, "outer_planes_before_relaxing": "S, Ga at 1.1 Å", "on_the_relaxed_bare_face": "each element's outermost atom lies at a depth of 0.0 Å for S and 1.1 Å for Ga", "hse06_gap_eV": 2.28, "r2scan_rvv10_gap_without_spin_orbit_coupling_eV": 1.82, "spin_orbit_coupling_included": true, "bare_ionisation_energy_eV": 6.06, "bare_electron_affinity_eV": 3.79}, "film": {"formula": "PtS2", "space_group": "P-3m1", "lattice_lengths_A": [3.556, 3.556, 5.094], "face": "(0001)", "cells_in_the_ending": 1, "outer_planes_before_relaxing": "S, Pt at 1.2 Å, S at 2.5 Å", "on_the_relaxed_bare_face": "each element's outermost atom lies at a depth of 0.0 Å for S and 1.2 Å for Pt", "note": "The lattice lengths are the unstrained crystal's, and the bare levels the strained film's.", "hse06_gap_eV": 1.2, "r2scan_rvv10_gap_without_spin_orbit_coupling_eV": 0.73, "spin_orbit_coupling_included": true, "bare_ionisation_energy_eV": 5.99, "bare_electron_affinity_eV": 4.79}, "fit": "1 cell of PtS₂(0001) on 1 of GaS(0001), with [2-1-10] along [11-20], in 11.1 Å² and 27 atoms; the film is strained by +0.6% and +0.6% in the plane and −1.0% along its normal", "values": {"valence_offset_eV": 0.28, "conduction_offset_eV": -0.8, "work_of_separation_J_per_m2": 0.31, "shortest_distance_across_A": 3.57, "interface_dipole_eV": 0.21, "alignment": "straddling (type I), with the lower conduction edge in PtS₂ and the higher valence edge in PtS₂"}, "standard_errors": {}, "definitions": {"valence_offset_eV": "The film's valence edge less the substrate's.", "conduction_offset_eV": "The film's conduction edge less the substrate's.", "work_of_separation_J_per_m2": "The energy to part the interface into two relaxed slabs, with the film still strained.", "shortest_distance_across_A": "The shortest distance between an atom of the substrate and one of the film.", "interface_dipole_eV": "How far joining raises the film's levels against the substrate's, from where a common vacuum level puts them."}, "search": ["the learned potential PET-MAD, with D3's dispersion, relaxed 32 placings, and has a work of separation of 0.36 J/m² for this one", "GaS ends, before relaxing and in one cell of its face, in S, Ga at 1.1 Å", "PtS₂ ends, before relaxing and in one cell of its face, in S, Pt at 1.2 Å, S at 2.5 Å"], "other_endings": [], "bonding": "shortest distance across 3.57 Å (S–S, the film's atom first); contacts within 1.17 times their covalent radii and 0.7 Å of both atoms' shortest: none", "structure": {"cell_A": [[3.578, 0.0, 0.0], [-1.789, 3.099, 0.0], [0.0, 0.0, 60.48]], "symbols": "S Ga Ga S S Ga Ga S S Ga Ga S S Pt S S Pt S S Pt S S Pt S S Pt S", "substrate_atoms": 12, "positions_from_the_learned_potential_A": [[0.0, 2.07, 7.47], [1.79, 1.04, 8.55], [1.79, 1.03, 11.0], [0.0, 2.07, 12.08], [1.79, 1.03, 15.23], [0.0, 2.07, 16.3], [0.0, 2.07, 18.74], [1.79, 1.03, 19.81], [0.0, 2.07, 22.96], [1.79, 1.04, 24.03], [1.79, 1.05, 26.47], [-0.01, 2.09, 27.54], [-0.04, 2.12, 53.01], [1.75, 1.08, 51.78], [3.54, 0.05, 50.58], [-0.04, 2.12, 47.97], [1.75, 1.09, 46.75], [3.54, 0.06, 45.54], [-0.04, 2.12, 42.92], [1.75, 1.09, 41.71], [3.54, 0.06, 40.5], [-0.04, 2.12, 37.88], [1.75, 1.09, 36.67], [3.54, 0.06, 35.46], [-0.06, 2.07, 32.8], [1.73, 1.04, 31.61], [3.53, 0.0, 30.38]], "relaxed_positions_A": [[0.0, 2.07, 7.47], [1.79, 1.04, 8.55], [1.79, 1.03, 11.0], [0.0, 2.07, 12.08], [1.79, 1.03, 15.23], [0.0, 2.07, 16.3], [0.0, 2.07, 18.74], [1.79, 1.03, 19.81], [0.0, 2.07, 22.96], [1.79, 1.03, 24.03], [1.79, 1.04, 26.47], [-0.0, 2.07, 27.54], [-0.04, 2.11, 53.03], [1.75, 1.07, 51.81], [3.54, 0.04, 50.6], [-0.03, 2.11, 47.99], [1.76, 1.08, 46.78], [3.55, 0.05, 45.56], [-0.03, 2.11, 42.95], [1.76, 1.08, 41.73], [3.55, 0.05, 40.52], [-0.03, 2.11, 37.9], [1.76, 1.08, 36.69], [3.55, 0.05, 35.48], [-0.03, 2.09, 32.89], [1.76, 1.06, 31.69], [3.55, 0.03, 30.47]], "largest_force_eV_per_A": 0.022}, "run_times": ["structure search with the learned potential PET-MAD and D3 (27 atoms): 47 s on 16 vCPUs (Intel Xeon).", "r²SCAN+rVV10 potentials and edges of a bulk crystal in our DFT code, 2 runs (3 to 8 atoms): 4 to 5 s each on 16 vCPUs (AMD EPYC).", "HSE06 band edges of a bulk crystal in our DFT code, 2 runs (3 to 8 atoms): 5 to 6 s each on 16 vCPUs (AMD EPYC, Intel Xeon).", "r²SCAN+rVV10 relaxation of a slab in our DFT code, 3 runs (12 to 27 atoms): 23 to 75 s each on 16 vCPUs (Intel Xeon).", "r²SCAN+rVV10 single point of a slab in our DFT code, 3 runs (12 to 27 atoms): 9 to 67 s each on 16 vCPUs (Intel Xeon)."]}